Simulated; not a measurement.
{"formula": "Zr2Mn3Ru", "space_group": "P6_3/mmc", "property": "Bader charges", "method": {"name": "r²SCAN, with Bader's analysis of the density", "program": "our DFT code", "known_error": "In our tests on over 100 crystals, our DFT code's and VASP's mean charges of an element differed by 0.01 e in the median, and by about 0.3 e at most, in perchlorates, where our DFT code's match a calculation with all the electrons."}, "notes": ["A Bader charge is not an oxidation state: in a salt it's usually smaller, and in an alloy it also counts how the atoms share the space.", "Our own script averages the atoms' charges, and gives any maximum of the density on a bond between two like atoms of a non-metal or metalloid to those atoms.", "Electrons between the atoms, as in an electride, count as an atom's unless the density has a maximum there.", "The remaining notes are on the crystal's structure and ground state.", "A non-collinear magnetic order, of which none was calculated, may be lower.", "r²SCAN can give a metal moments that are too large, or that the real one lacks, and can choose the wrong order.", "r²SCAN's large moments on Mn made several metals' volumes over 5% too large in our tests."], "caution": "The crystal's structure or ground state is in some doubt; see the notes after the results.", "structure": {"cell": {"a": 5.131, "c": 8.559}, "sites": [["Zr", "4f", "1/3", "2/3", 0.0617], ["Mn", "6h", 0.8316, 0.6632, 0.25], ["Ru", "2a", 0, 0, 0]], "relaxed_in": "r²SCAN", "starting_structure": "a guess, made by putting other elements into another crystal's structure, and relaxing or resizing it with learned potentials"}, "values": {"mean_charges_e": {"Zr": 1.31, "Mn": -0.31, "Ru": -1.7}, "mean_basin_volumes_Å3": {"Zr": 15.2, "Mn": 15.1, "Ru": 21.9}}, "ground_state": {"method": "r²SCAN", "program": "our DFT code", "energy_above_hull_meV_per_atom": 43, "magnetic_order": "antiferromagnetic"}, "notes_on_the_results": {"notes": ["The remaining notes are on the crystal's structure and ground state.", "In its magnetic order, a distortion strains the crystal by up to 0.9% and shifts atoms by up to 0.09 Å, which is averaged out in the structure that is given."]}, "run_times": {"this_property": ["Our DFT code, r²SCAN single point with Bader charges (24 atoms, 300 k-points, spin-polarised): 2.5 min on 16 vCPUs (AMD EPYC)."]}}